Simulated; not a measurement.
{"material": "Cm AlGa₃N₄(010) [wurtzite (11-20)] on Pmc2₁ AlGaN₂(100) [wurtzite (11-20)]", "family": "junctions of semiconductors and insulators", "design": {"substrate": "AlGaN2", "film": "AlGa3N4", "fit": 1}, "method": "One abrupt interface between two stoichiometric slabs in vacuum, at 0 K, with the film strained to the substrate. Indices are on the axes of each space group's standard setting. Each crystal was relaxed beforehand in r²SCAN+rVV10 in VASP. The learned potential PET-MAD ranked its faces and endings, and with D3 chose the arrangement, and but for magnetic metals and some other magnets set the film's thinning and inner displacements and each slab's far face, which DFT holds as they are. r²SCAN+rVV10 in our DFT code (PAW, 480 eV, dipole correction) relaxed up to 6 Å on each side of the interface, and the same atoms of each slab alone, for up to three pairs of endings. The values are those of the pair with the highest work of separation less the cost of its two cuts, which is the potential's less what the bare slabs gain in DFT. Band edges are those of the unstrained bulk crystals in HSE06, plus any spin–orbit shift from r²SCAN in VASP, lined up by the atoms' potentials in each slab's middle, and followed to the interface along any field there.", "check_against_measurements": {"summary": "The valence offsets were compared with published measurements on 103 pairs, whatever face was measured, and the conduction offsets on 40, many of them derived from measured gaps. They were 0.91 and 0.93 eV off (root mean square). Half of the valence offsets were within 0.38 eV, but 19 missed by over 1 eV, and the worst by 3.9 eV. Sorted afterwards, those with a face that is said to be made neutral by a partly filled plane, or with a warning of a field, did no better than predicting no change, and those with a gap of over 6 eV were about 1.2 eV off. The work and the dipole are unchecked. About a fifth of the library was added after this comparison: most of its magnets, ordered alloys and semimetals, every crystal of over 24 atoms, and those with Pr, Nd or a noble gas.", "properties": {"valence offset": {"bar": "missed, with a mean error in a change of 0.92 eV, against a bar of 0.35 and 1.76 for predicting no change", "least_change_taken_as_resolved": "0.95 eV"}, "conduction offset": {"bar": "missed, with a mean error in a change of 0.70 eV, against a bar of 0.35 and 1.42 for predicting no change", "least_change_taken_as_resolved": "0.95 eV"}}}, "known_limit": "Our DFT code often warns that a k-mesh, which is shifted off Γ, lacks the crystal's symmetry. For 107 bulk crystals with that warning, the HSE06 gaps were within 0.1 eV of VASP's. Its effect on the slabs is untested.", "warnings": ["Under this face, AlGaN₂'s ordered cell has planes with unlike shares of Ga and Al, where a random alloy's are alike. So its bare levels and the values belong to this ordering and ending, and needn't be the alloy's.", "AlGaN₂ is a small ordered cell, which stands for a crystal whose mixed atoms are usually disordered. Its gap and band edges may differ from a random one's by a few tenths of an eV.", "AlGa₃N₄ is a small ordered cell, which stands for a crystal whose mixed atoms are usually disordered. Its gap and band edges may differ from a random one's by a few tenths of an eV.", "Nothing tests how far the two crystals would react in time, or whether this interface could be grown. Other faces, endings or oxygen contents can give very different values."], "substrate": {"formula": "AlGaN2", "space_group": "Pmc2_1", "lattice_lengths_A": [3.141, 5.435, 5.088], "face": "(100)", "cells_in_the_ending": 1, "outer_planes_before_relaxing": "Al₂N₂, Ga₂N₂ at 1.6 Å", "on_the_relaxed_bare_face": "each element's outermost atom lies at a depth of 0.0 Å for N, 0.2 Å for Al and 1.5 Å for Ga", "hse06_gap_eV": 4.39, "r2scan_rvv10_gap_without_spin_orbit_coupling_eV": 3.55, "spin_orbit_coupling_included": true, "bare_ionisation_energy_eV": 6.69, "bare_electron_affinity_eV": 2.3}, "film": {"formula": "AlGa3N4", "space_group": "Cm", "lattice_lengths_A": [11.642, 3.161, 5.475], "face": "(010)", "cells_in_the_ending": 1, "outer_planes_before_relaxing": "AlGa₃N₄, AlGa₃N₄ at 1.6 Å", "on_the_relaxed_bare_face": "each element's outermost atom lies at a depth of 0.0 Å for N, 0.2 Å for Ga and 0.3 Å for Al", "note": "The lattice lengths are the unstrained crystal's, and the bare levels the strained film's.", "hse06_gap_eV": 3.73, "r2scan_rvv10_gap_without_spin_orbit_coupling_eV": 2.87, "spin_orbit_coupling_included": true, "bare_ionisation_energy_eV": 6.66, "bare_electron_affinity_eV": 2.92}, "fit": "1 cell of AlGa₃N₄(010) on 2 of AlGaN₂(100), with [001] along [010], in 55.3 Å² and 192 atoms; the film is strained by −0.7% and −1.0% in the plane and +0.6% along its normal", "values": {"valence_offset_eV": 0.27, "conduction_offset_eV": -0.38, "work_of_separation_J_per_m2": 5.02, "shortest_distance_across_A": 1.88, "interface_dipole_eV": 0.24, "alignment": "straddling (type I), with the lower conduction edge in AlGa₃N₄ and the higher valence edge in AlGa₃N₄"}, "standard_errors": {}, "definitions": {"valence_offset_eV": "The film's valence edge less the substrate's.", "conduction_offset_eV": "The film's conduction edge less the substrate's.", "work_of_separation_J_per_m2": "The energy to part the interface into two relaxed slabs, with the film still strained.", "shortest_distance_across_A": "The shortest distance between an atom of the substrate and one of the film.", "interface_dipole_eV": "How far joining raises the film's levels against the substrate's, from where a common vacuum level puts them."}, "search": ["the learned potential PET-MAD, with D3's dispersion, relaxed 32 placings of 2 pairs of endings, and has a work of separation of 5.02 J/m² for this one", "AlGaN₂ ends, before relaxing and in one cell of its face, in Al₂N₂, Ga₂N₂ at 1.6 Å", "AlGa₃N₄ ends, before relaxing and in one cell of its face, in AlGa₃N₄, AlGa₃N₄ at 1.6 Å", "AlGaN₂'s indices are on its ordered cell's axes, and its (100) is the (11-20) face of its parent wurtzite", "AlGa₃N₄'s indices are on its ordered cell's axes, and its (010) is the (11-20) face of its parent wurtzite"], "other_endings": ["in the same DFT with AlGaN₂ ending in Ga₂N₂, Al₂N₂ at 1.6 Å, which ranks 0.42 J/m² behind: valence offset +0.25 eV, conduction offset −0.41 eV, dipole −0.07 eV and work of separation 4.60 J/m², with a bare ionisation energy of 6.97 eV for AlGaN₂ and Al–N nearest across (its joined cell's furthest atom, of N, moved 0.06 Å)"], "bonding": "shortest distance across 1.88 Å (N–Al, the film's atom first); contacts within 1.17 times their covalent radii and 0.7 Å of both atoms' shortest: N–Al 7.2 per nm² at 1.88–1.89 Å, Al–N 1.8 per nm² at 1.89 Å, Ga–N 5.4 per nm² at 1.94 Å", "structure": {"cell_A": [[0.0, 5.435, 0.0], [-10.175, 0.0, 0.0], [0.0, 0.0, 50.4]], "symbols": "Ga Ga N N Al Al N N Ga Ga N N Al Al N N Ga Ga N N Al Al N N Ga Ga N N Al Al N N Ga Ga N N Al Al N N Ga Ga N N Al Al N N Ga Ga N N Al Al N N Ga Ga N N Al Al N N Ga Ga N N Al Al N N Ga Ga N N Al Al N N Ga Ga N N Al Al N N Ga Ga N N Al Al N N Ga Ga Ga Al N N N N Ga Ga Ga Al N N N N Ga Ga Ga Al N N N N Ga Ga Ga Al N N N N Ga Ga Ga Al N N N N Ga Ga Ga Al N N N N Ga Ga Ga Al N N N N Ga Ga Ga Al N N N N Ga Ga Ga Al N N N N Ga Ga Ga Al N N N N Ga Ga Ga Al N N N N Ga Ga Ga Al N N N N", "substrate_atoms": 96, "positions_from_the_learned_potential_A": [[-0.12, 4.7, 7.23], [-2.66, 0.74, 7.23], [-1.93, 4.48, 7.05], [-4.47, 0.95, 7.05], [-2.54, 3.6, 8.56], [-10.17, 1.84, 8.56], [-4.43, 3.59, 8.59], [-1.88, 1.85, 8.59], [-0.0, 4.53, 10.19], [-2.55, 0.91, 10.19], [-1.97, 4.48, 10.16], [-4.51, 0.95, 10.16], [-2.55, 3.62, 11.74], [-0.0, 1.82, 11.74], [-4.44, 3.58, 11.74], [-1.89, 1.85, 11.74], [-0.0, 4.52, 13.3], [-2.55, 0.92, 13.3], [-1.96, 4.49, 13.3], [-4.51, 0.94, 13.3], [-2.54, 3.62, 14.88], [-0.0, 1.82, 14.88], [-4.43, 3.58, 14.88], [-1.89, 1.85, 14.88], [-0.0, 4.52, 16.45], [-2.55, 0.92, 16.45], [-1.96, 4.49, 16.45], [-4.51, 0.94, 16.45], [-2.54, 3.62, 18.02], [-0.0, 1.82, 18.02], [-4.43, 3.58, 18.02], [-1.89, 1.85, 18.02], [-10.17, 4.52, 19.58], [-2.54, 0.91, 19.58], [-1.96, 4.5, 19.58], [-4.5, 0.94, 19.58], [-2.54, 3.62, 21.14], [-10.17, 1.82, 21.15], [-4.43, 3.58, 21.15], [-1.89, 1.85, 21.15], [-10.17, 4.52, 22.73], [-2.54, 0.91, 22.71], [-1.95, 4.5, 22.71], [-4.5, 0.94, 22.72], [-2.53, 3.62, 24.27], [-10.17, 1.82, 24.28], [-4.42, 3.59, 24.28], [-1.89, 1.85, 24.28], [-5.21, 4.7, 7.23], [-7.75, 0.74, 7.23], [-7.02, 4.48, 7.05], [-9.56, 0.95, 7.05], [-7.63, 3.6, 8.56], [-5.08, 1.84, 8.56], [-9.52, 3.59, 8.59], [-6.97, 1.85, 8.59], [-5.09, 4.53, 10.19], [-7.63, 0.91, 10.19], [-7.05, 4.48, 10.16], [-9.6, 0.95, 10.16], [-7.63, 3.62, 11.74], [-5.09, 1.82, 11.74], [-9.53, 3.58, 11.74], [-6.98, 1.85, 11.74], [-5.09, 4.52, 13.3], [-7.63, 0.92, 13.3], [-7.05, 4.49, 13.3], [-9.6, 0.94, 13.3], [-7.63, 3.62, 14.88], [-5.09, 1.82, 14.88], [-9.52, 3.58, 14.88], [-6.98, 1.85, 14.88], [-5.09, 4.52, 16.45], [-7.63, 0.92, 16.45], [-7.05, 4.49, 16.45], [-9.6, 0.94, 16.45], [-7.63, 3.62, 18.02], [-5.09, 1.82, 18.02], [-9.52, 3.58, 18.02], [-6.98, 1.85, 18.02], [-5.09, 4.52, 19.58], [-7.63, 0.91, 19.58], [-7.05, 4.5, 19.58], [-9.59, 0.94, 19.58], [-7.63, 3.62, 21.15], [-5.08, 1.82, 21.15], [-9.52, 3.59, 21.16], [-6.98, 1.85, 21.15], [-5.08, 4.52, 22.71], [-7.63, 0.91, 22.71], [-7.05, 4.5, 22.71], [-9.59, 0.94, 22.71], [-7.64, 3.62, 24.27], [-5.08, 1.82, 24.28], [-9.53, 3.6, 24.32], [-6.98, 1.86, 24.28], [-7.75, 3.43, 43.09], [-0.13, 1.97, 43.08], [-2.66, 3.45, 43.09], [-5.19, 1.98, 43.06], [-9.56, 3.65, 43.24], [-1.93, 1.76, 43.35], [-4.46, 3.61, 43.29], [-6.94, 1.79, 43.3], [-2.56, 0.89, 41.76], [-5.09, 4.54, 41.74], [-7.63, 0.9, 41.76], [-10.17, 4.54, 41.72], [-4.5, 0.94, 41.69], [-7.02, 4.52, 41.71], [-9.57, 0.87, 41.7], [-1.88, 4.52, 41.71], [-7.65, 3.62, 40.1], [-0.0, 1.81, 40.1], [-2.54, 3.63, 40.09], [-5.09, 1.81, 40.09], [-9.6, 3.67, 40.11], [-1.94, 1.79, 40.13], [-4.49, 3.6, 40.12], [-6.98, 1.8, 40.12], [-2.56, 0.91, 38.53], [-5.09, 4.52, 38.53], [-7.63, 0.92, 38.53], [-10.17, 4.52, 38.53], [-4.51, 0.95, 38.53], [-7.02, 4.53, 38.53], [-9.57, 0.88, 38.53], [-1.89, 4.54, 38.53], [-7.64, 3.63, 36.94], [-0.0, 1.81, 36.94], [-2.54, 3.64, 36.94], [-5.08, 1.81, 36.94], [-9.59, 3.66, 36.94], [-1.94, 1.81, 36.94], [-4.48, 3.59, 36.94], [-6.97, 1.82, 36.94], [-2.56, 0.91, 35.35], [-5.09, 4.52, 35.35], [-7.63, 0.92, 35.35], [-10.17, 4.52, 35.35], [-4.51, 0.95, 35.35], [-7.02, 4.53, 35.35], [-9.57, 0.88, 35.35], [-1.89, 4.54, 35.35], [-7.64, 3.63, 33.76], [-0.0, 1.81, 33.76], [-2.54, 3.64, 33.76], [-5.08, 1.81, 33.76], [-9.59, 3.66, 33.76], [-1.94, 1.81, 33.76], [-4.48, 3.59, 33.76], [-6.97, 1.82, 33.76], [-2.56, 0.91, 32.17], [-5.09, 4.52, 32.17], [-7.63, 0.92, 32.17], [-10.17, 4.52, 32.17], [-4.51, 0.95, 32.17], [-7.02, 4.53, 32.17], [-9.57, 0.88, 32.17], [-1.89, 4.54, 32.17], [-7.65, 3.63, 30.58], [-10.18, 1.81, 30.58], [-2.54, 3.64, 30.58], [-5.08, 1.81, 30.59], [-9.6, 3.66, 30.59], [-1.93, 1.81, 30.59], [-4.48, 3.59, 30.59], [-6.97, 1.82, 30.59], [-2.56, 0.91, 29.0], [-5.09, 4.53, 29.0], [-7.63, 0.92, 29.0], [-10.17, 4.53, 29.01], [-4.51, 0.94, 29.01], [-7.02, 4.52, 29.0], [-9.57, 0.88, 29.0], [-1.89, 4.53, 29.0], [-7.65, 3.62, 27.41], [-10.17, 1.81, 27.41], [-2.54, 3.63, 27.41], [-5.08, 1.81, 27.43], [-9.6, 3.67, 27.43], [-1.93, 1.81, 27.42], [-4.48, 3.59, 27.43], [-6.98, 1.81, 27.42], [-2.55, 0.91, 25.83], [-5.09, 4.53, 25.84], [-7.63, 0.91, 25.83], [-10.17, 4.52, 25.84], [-4.5, 0.94, 25.85], [-7.03, 4.51, 25.8], [-9.59, 0.88, 25.81], [-1.89, 4.51, 25.8]], "relaxed_positions_A": [[-0.12, 4.7, 7.23], [-2.66, 0.74, 7.23], [-1.93, 4.48, 7.05], [-4.47, 0.95, 7.05], [-2.54, 3.6, 8.56], [-10.17, 1.84, 8.56], [-4.43, 3.59, 8.59], [-1.88, 1.85, 8.59], [-0.0, 4.53, 10.19], [-2.55, 0.91, 10.19], [-1.97, 4.48, 10.16], [-4.51, 0.95, 10.16], [-2.55, 3.62, 11.74], [-0.0, 1.82, 11.74], [-4.44, 3.58, 11.74], [-1.89, 1.85, 11.74], [-0.0, 4.52, 13.3], [-2.55, 0.92, 13.3], [-1.96, 4.49, 13.3], [-4.51, 0.94, 13.3], [-2.54, 3.62, 14.88], [-0.0, 1.82, 14.88], [-4.43, 3.58, 14.88], [-1.89, 1.85, 14.88], [-0.0, 4.52, 16.45], [-2.55, 0.92, 16.45], [-1.96, 4.49, 16.45], [-4.51, 0.94, 16.45], [-2.54, 3.62, 18.02], [-0.0, 1.82, 18.02], [-4.43, 3.58, 18.02], [-1.89, 1.85, 18.02], [-10.18, 4.52, 19.59], [-2.55, 0.91, 19.58], [-1.96, 4.5, 19.58], [-4.5, 0.94, 19.58], [-2.54, 3.62, 21.15], [-10.17, 1.82, 21.15], [-4.43, 3.58, 21.15], [-1.89, 1.85, 21.15], [-10.17, 4.52, 22.73], [-2.54, 0.91, 22.72], [-1.96, 4.5, 22.71], [-4.5, 0.94, 22.72], [-2.53, 3.62, 24.28], [-10.17, 1.82, 24.29], [-4.42, 3.59, 24.29], [-1.89, 1.85, 24.28], [-5.21, 4.7, 7.23], [-7.75, 0.74, 7.23], [-7.02, 4.48, 7.05], [-9.56, 0.95, 7.05], [-7.63, 3.6, 8.56], [-5.08, 1.84, 8.56], [-9.52, 3.59, 8.59], [-6.97, 1.85, 8.59], [-5.09, 4.53, 10.19], [-7.63, 0.91, 10.19], [-7.05, 4.48, 10.16], [-9.6, 0.95, 10.16], [-7.63, 3.62, 11.74], [-5.09, 1.82, 11.74], [-9.53, 3.58, 11.74], [-6.98, 1.85, 11.74], [-5.09, 4.52, 13.3], [-7.63, 0.92, 13.3], [-7.05, 4.49, 13.3], [-9.6, 0.94, 13.3], [-7.63, 3.62, 14.88], [-5.09, 1.82, 14.88], [-9.52, 3.58, 14.88], [-6.98, 1.85, 14.88], [-5.09, 4.52, 16.45], [-7.63, 0.92, 16.45], [-7.05, 4.49, 16.45], [-9.6, 0.94, 16.45], [-7.63, 3.62, 18.02], [-5.09, 1.82, 18.02], [-9.52, 3.58, 18.02], [-6.98, 1.85, 18.02], [-5.09, 4.52, 19.58], [-7.63, 0.91, 19.58], [-7.05, 4.5, 19.58], [-9.59, 0.94, 19.58], [-7.63, 3.62, 21.15], [-5.08, 1.82, 21.15], [-9.52, 3.59, 21.16], [-6.98, 1.85, 21.15], [-5.09, 4.52, 22.72], [-7.63, 0.92, 22.72], [-7.05, 4.5, 22.71], [-9.59, 0.94, 22.72], [-7.64, 3.62, 24.28], [-5.08, 1.82, 24.29], [-9.53, 3.6, 24.33], [-6.97, 1.86, 24.28], [-7.75, 3.43, 43.11], [-0.13, 1.97, 43.1], [-2.66, 3.45, 43.11], [-5.19, 1.98, 43.08], [-9.56, 3.65, 43.26], [-1.93, 1.76, 43.36], [-4.46, 3.61, 43.31], [-6.95, 1.78, 43.32], [-2.56, 0.88, 41.77], [-5.09, 4.54, 41.76], [-7.63, 0.89, 41.77], [-10.17, 4.54, 41.74], [-4.5, 0.94, 41.71], [-7.02, 4.52, 41.73], [-9.57, 0.87, 41.72], [-1.88, 4.52, 41.73], [-7.65, 3.62, 40.12], [-0.0, 1.81, 40.11], [-2.55, 3.63, 40.11], [-5.09, 1.81, 40.11], [-9.6, 3.67, 40.13], [-1.94, 1.79, 40.15], [-4.49, 3.6, 40.13], [-6.98, 1.8, 40.14], [-2.56, 0.91, 38.55], [-5.09, 4.52, 38.55], [-7.63, 0.92, 38.55], [-10.17, 4.52, 38.55], [-4.51, 0.94, 38.55], [-7.02, 4.53, 38.55], [-9.57, 0.87, 38.55], [-1.89, 4.53, 38.55], [-7.65, 3.63, 36.95], [-0.0, 1.8, 36.96], [-2.54, 3.64, 36.96], [-5.08, 1.8, 36.96], [-9.59, 3.66, 36.96], [-1.94, 1.81, 36.96], [-4.49, 3.59, 36.96], [-6.97, 1.82, 36.96], [-2.56, 0.91, 35.36], [-5.09, 4.52, 35.37], [-7.63, 0.92, 35.36], [-10.17, 4.52, 35.37], [-4.51, 0.94, 35.37], [-7.02, 4.53, 35.36], [-9.57, 0.87, 35.37], [-1.89, 4.53, 35.36], [-7.65, 3.63, 33.77], [-0.0, 1.8, 33.78], [-2.54, 3.64, 33.77], [-5.08, 1.8, 33.78], [-9.59, 3.66, 33.78], [-1.94, 1.81, 33.77], [-4.49, 3.59, 33.78], [-6.97, 1.82, 33.77], [-2.56, 0.91, 32.18], [-5.09, 4.52, 32.19], [-7.63, 0.92, 32.18], [-10.17, 4.52, 32.19], [-4.51, 0.94, 32.19], [-7.02, 4.53, 32.18], [-9.57, 0.87, 32.19], [-1.89, 4.53, 32.18], [-7.65, 3.63, 30.6], [-10.18, 1.81, 30.6], [-2.54, 3.63, 30.6], [-5.09, 1.81, 30.6], [-9.6, 3.66, 30.6], [-1.93, 1.81, 30.6], [-4.48, 3.59, 30.6], [-6.97, 1.81, 30.6], [-2.56, 0.91, 29.01], [-5.09, 4.53, 29.02], [-7.63, 0.91, 29.01], [-10.17, 4.53, 29.02], [-4.51, 0.95, 29.02], [-7.02, 4.52, 29.01], [-9.57, 0.88, 29.01], [-1.89, 4.53, 29.01], [-7.65, 3.62, 27.42], [-10.18, 1.81, 27.43], [-2.54, 3.63, 27.42], [-5.08, 1.81, 27.44], [-9.6, 3.66, 27.44], [-1.93, 1.8, 27.43], [-4.48, 3.59, 27.44], [-6.98, 1.81, 27.43], [-2.55, 0.91, 25.84], [-5.09, 4.52, 25.85], [-7.63, 0.91, 25.84], [-10.17, 4.52, 25.85], [-4.5, 0.94, 25.86], [-7.03, 4.51, 25.81], [-9.58, 0.88, 25.82], [-1.89, 4.51, 25.81]], "largest_force_eV_per_A": 0.025}, "run_times": ["structure search with the learned potential PET-MAD and D3 (192 atoms): 597 s on 16 vCPUs (AMD EPYC).", "r²SCAN+rVV10 potentials and edges of a bulk crystal in our DFT code, 2 runs (8 atoms): 5 to 8 s each on 16 vCPUs (AMD EPYC, Intel Xeon).", "HSE06 band edges of a bulk crystal in our DFT code, 2 runs (8 atoms): 7 to 14 s each on 16 vCPUs (AMD EPYC, Intel Xeon).", "r²SCAN+rVV10 relaxation of a slab in our DFT code, 5 runs (96 to 192 atoms): 48 to 194 s each on 16 vCPUs (AMD EPYC).", "r²SCAN+rVV10 single point of a slab in our DFT code, 5 runs (96 to 192 atoms): 26 to 131 s each on 16 vCPUs (AMD EPYC)."]}